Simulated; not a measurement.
{"series": "Thermal ALD from Cu(hfac)2 and Al(CH3)2Cl and then H2", "what_changes": "the film or its face", "about": "These values are gathered from the members' own records, and the series may have further members that aren't given here. A pair of members is compared in the methods that have both. The methods disagree on it if two put it in opposite orders, each by more than any stated margin, and it's otherwise too close to tell if one is within that margin. Signs are counted likewise. A percentage is null where the mean size is within the margin. Agreement between methods doesn't show that they're right.", "quantities": [{"quantity": "the lowest temperature at which the film grows, limited or not, in K", "methods_and_checks": ["Our own mean-field simulations of thermal ALD on one face of the film, every 25 °C from 50 to 650 °C, with rate constants from plane-wave DFT: rev-vdW-DF2's structures and vibrations, and each functional's single points. Doses are 10 Pa of the precursor for 2 s and 100 Pa of each co-reactant for 10 s. optB88-vdW is close kin to rev-vdW-DF2, and RPBE has no dispersion, which can give a molecule a false barrier to landing. The model has only the film's own surface and buries free carbon only where a quantity says so, so it can miss the decomposition that ends a real window. It assumes that by-products never return, so that an uphill cycle can run, that a dose of Si or B limits itself, and that just one layer of a compound film can react in a cycle, and mixes freely. It also assumes that H and a co-reactant's own species don't crowd the precursor's, though in DFT's layers they do. Many windows rest on that, so a note gives rev-vdW-DF2's value with shared crowding where it differs. Each cycle has its own list of steps, whose choice can change a carbon-bearing precursor's growth hundreds of times, and decide whether there is any. A full layer can jam, since a step's products need their whole size in it, which can give a false lack of growth. Growth can be very sensitive to those sizes: making one residue 7% smaller cut one cycle's a hundredfold, and giving fragments that differ only in H their own sizes, in place of one, moved some onsets by over 200 K, in several functionals alike. Growth counts as the film's where it's near its composition, the precursor doesn't go on depositing with its residues, and no one foreign solid stays favoured, with over one atom a nm² of its foreign elements on the face, through all the doses (in unlimited growth, the precursor's) of the last cycle, or of most of the last ones where they swing. One usually is after some dose, so a real film may be impure. Growth doesn't count as self-limited where a longer dose of the precursor, or of a co-reactant with Al or Zn, was found to raise the deposit steeply, to several layers. All four functionals put every checked deposition from a halide, a carbonyl or RuO4 too far uphill, by about half of its enthalpy's mean size, so a lack of growth, or etching, may be false even where they agree. This model missed our pass mark against published processes (70% of each outcome right, and temperatures within 50 K, better than guessing their median and 75% in order). So did an earlier version, whose cases guided its changes. It ran at its own doses, on flat faces, and is fitted to no case, but wasn't built blind to any. Growth counted, self-limited or not, at any temperature that the paper tried, unless one foreign solid stayed favoured. The figures are rev-vdW-DF2's. Its new cases are too few for a pass. Of 6 processes that grew the metal, it grew it in 3, but all of those are just old cases with one more dose. In 6 that grew an oxide or a nitride, it grew no metal, but nothing else either. For 7 precursors, its temperatures of decomposition were a mean 219 K from the published ones (42% of the absolute temperature; +162 K with its sign), or 120 K (23%; +40 K) if their carbon can become graphite, against 85 K for guessing their median. Many of the published ones are only upper bounds, and one is disputed. On the old cases, which are no test of the changes, it grew the metal in 19 of the 24 that did (RPBE in 4, and rev-vdW-DF2 in 2 if every adsorbate crowds every other), and wrongly in 3 of the 11 that didn't. It was off by 78 K (16%; +58 K) in 18 lowest reported temperatures of growth, against 47 K for guessing, and by 267 K (50%; +255 K) in 8 of decomposition, or 126 K (24%; +37 K) with graphite, against 86 K. Temperatures outside 50 to 650 °C count as those ends, and without graphite 9 of the 15 precursors didn't decompose below 650 °C. Most of the processes that grew the metal burn the ligands of Ru, Rh or Ir, and none confirms the model's growth from a chloride, or of a silicide or an aluminide. The model also missed our pass mark on published processes for Co, Cu, Ni, Pt, W and four nitrides, with no silicide or aluminide among them. They were listed beforehand, but the model was then changed after runs on closely related cycles, and a few weren't calculated. In rev-vdW-DF2 it grew the metal in 13 of 15 that did (7 if every adsorbate crowds every other, and 4 in RPBE), though two of those were only a Cu precursor's own decomposition. The count stayed at 13 until more of nitrogen's steps were added, which made it 14, but that came after these results had been seen, so the gain is no test. It grew the metal in just 2 of 12 more that had been set aside as poorer tests. It grew a conducting nitride in 2 of 10 that did, and only from 450 °C. Of 28 that gave an oxide, another nitride or nothing, it wrongly grew the conductor in 11 (4 with that crowding), and nothing in 14. With O₂ or O₃ as the only co-reactant, all 12 processes of Co, Cu, Ni and W really gave oxides, but it gave the metal in 7. It was off by a mean 122 K (23% of the absolute temperature; +89 K with its sign) in 11 lowest reported temperatures of growth, most of all on the nitrides, against 79 K for guessing their median. In 11 temperatures of decomposition, many only bounds and none on Cu or Ni, it was off by 264 K (51%; +264 K), or 135 K (26%; +84 K) with graphite, against 66 K. Those figures count as 650 °C the 2 that didn't grow below that, and the 7 that didn't decompose (1 with graphite)."], "members": [{"member": "η₂-CuAl(001)", "note": "None up to 923 K in r²SCAN+rVV10 and RPBE. With shared crowding, none. As the precursor lands, a ligand already lets go of much of its hold on the metal, so its binding includes that, and its first barriers aren't those of the whole molecule. Whether a search finds such a form is partly chance, and can make similar precursors' binding differ by over 2 eV. The precursor's carbon has no sink in the model's main runs, so any that stays shuts the face, and limits the growth by assumption. A lack of deposition by the precursor alone, or a window's upper end, is therefore no sign that it's stable. In the other limit, if its carbon can also become graphite with no barrier, which may be too easy, the precursor alone still stops up to 650 °C in rev-vdW-DF2. Other residues, or fragments that don't reach bare C, can still shut the face, so that is no sign of stability either. Near or below the simulated amounts of F* and O*, DFT's layers rebuild the face or react, so their saturation is unsure, and a real face may go on reacting.", "rev-vdW-DF2": 898.0, "optB88-vdW": 923.0}, {"member": "θ-CuAl₂(001)", "note": "None up to 923 K in rev-vdW-DF2, r²SCAN+rVV10, optB88-vdW and RPBE. The cycles already deposit from 623 K in rev-vdW-DF2 (solid C) and 623 K in optB88-vdW (solid C), and only the favouring of that solid keeps this from counting. How much of it would form wasn't calculated. As the precursor lands, a ligand already lets go of much of its hold on the metal, so its binding includes that, and its first barriers aren't those of the whole molecule. Whether a search finds such a form is partly chance, and can make similar precursors' binding differ by over 2 eV. The precursor's carbon has no sink in the model's main runs, so any that stays shuts the face, and limits the growth by assumption. A lack of deposition by the precursor alone, or a window's upper end, is therefore no sign that it's stable. In the other limit, if its carbon can also become graphite with no barrier, which may be too easy, the precursor alone still stops up to 650 °C in rev-vdW-DF2. Other residues, or fragments that don't reach bare C, can still shut the face, so that is no sign of stability either. At 275 to 325 °C in r²SCAN+rVV10; 325 °C in optB88-vdW the cycles don't settle, but swing, and their mean is given. Such swings need the model's uniform layer, and may not be real. Near or below the simulated amounts of F* and O*, DFT's layers rebuild the face or react, so their saturation is unsure, and a real face may go on reacting."}, {"member": "θ-CuAl₂(101)", "note": "None up to 923 K in rev-vdW-DF2, r²SCAN+rVV10 and optB88-vdW. The cycles already deposit from 548 K in r²SCAN+rVV10 (solid C) and 598 K in RPBE (solid Al2O3), and only the favouring of that solid keeps this from counting. How much of it would form wasn't calculated. As the precursor lands, a ligand already lets go of much of its hold on the metal, so its binding includes that, and its first barriers aren't those of the whole molecule. Whether a search finds such a form is partly chance, and can make similar precursors' binding differ by over 2 eV. The precursor's carbon has no sink in the model's main runs, so any that stays shuts the face, and limits the growth by assumption. A lack of deposition by the precursor alone, or a window's upper end, is therefore no sign that it's stable. In the other limit, if its carbon can also become graphite with no barrier, which may be too easy, the precursor alone still stops up to 650 °C in rev-vdW-DF2. Other residues, or fragments that don't reach bare C, can still shut the face, so that is no sign of stability either. No calculated solid limits how fast AlHCl2 can leave, so that volatility is assumed. Near or below the simulated amounts of Cu*, F* and O*, DFT's layers rebuild the face or react, so their saturation is unsure, and a real face may go on reacting.", "RPBE": 923.0}]}, {"quantity": "the lowest temperature at which one dose of the precursor by itself leaves a C atom a nm² in broken ligands, in K", "methods_and_checks": ["Our own mean-field simulations of thermal ALD on one face of the film, every 25 °C from 50 to 650 °C, with rate constants from plane-wave DFT: rev-vdW-DF2's structures and vibrations, and each functional's single points. Doses are 10 Pa of the precursor for 2 s and 100 Pa of each co-reactant for 10 s. optB88-vdW is close kin to rev-vdW-DF2, and RPBE has no dispersion, which can give a molecule a false barrier to landing. The model has only the film's own surface and buries free carbon only where a quantity says so, so it can miss the decomposition that ends a real window. It assumes that by-products never return, so that an uphill cycle can run, that a dose of Si or B limits itself, and that just one layer of a compound film can react in a cycle, and mixes freely. It also assumes that H and a co-reactant's own species don't crowd the precursor's, though in DFT's layers they do. Many windows rest on that, so a note gives rev-vdW-DF2's value with shared crowding where it differs. Each cycle has its own list of steps, whose choice can change a carbon-bearing precursor's growth hundreds of times, and decide whether there is any. A full layer can jam, since a step's products need their whole size in it, which can give a false lack of growth. Growth can be very sensitive to those sizes: making one residue 7% smaller cut one cycle's a hundredfold, and giving fragments that differ only in H their own sizes, in place of one, moved some onsets by over 200 K, in several functionals alike. Growth counts as the film's where it's near its composition, the precursor doesn't go on depositing with its residues, and no one foreign solid stays favoured, with over one atom a nm² of its foreign elements on the face, through all the doses (in unlimited growth, the precursor's) of the last cycle, or of most of the last ones where they swing. One usually is after some dose, so a real film may be impure. Growth doesn't count as self-limited where a longer dose of the precursor, or of a co-reactant with Al or Zn, was found to raise the deposit steeply, to several layers. All four functionals put every checked deposition from a halide, a carbonyl or RuO4 too far uphill, by about half of its enthalpy's mean size, so a lack of growth, or etching, may be false even where they agree. This model missed our pass mark against published processes (70% of each outcome right, and temperatures within 50 K, better than guessing their median and 75% in order). So did an earlier version, whose cases guided its changes. It ran at its own doses, on flat faces, and is fitted to no case, but wasn't built blind to any. Growth counted, self-limited or not, at any temperature that the paper tried, unless one foreign solid stayed favoured. The figures are rev-vdW-DF2's. Its new cases are too few for a pass. Of 6 processes that grew the metal, it grew it in 3, but all of those are just old cases with one more dose. In 6 that grew an oxide or a nitride, it grew no metal, but nothing else either. For 7 precursors, its temperatures of decomposition were a mean 219 K from the published ones (42% of the absolute temperature; +162 K with its sign), or 120 K (23%; +40 K) if their carbon can become graphite, against 85 K for guessing their median. Many of the published ones are only upper bounds, and one is disputed. On the old cases, which are no test of the changes, it grew the metal in 19 of the 24 that did (RPBE in 4, and rev-vdW-DF2 in 2 if every adsorbate crowds every other), and wrongly in 3 of the 11 that didn't. It was off by 78 K (16%; +58 K) in 18 lowest reported temperatures of growth, against 47 K for guessing, and by 267 K (50%; +255 K) in 8 of decomposition, or 126 K (24%; +37 K) with graphite, against 86 K. Temperatures outside 50 to 650 °C count as those ends, and without graphite 9 of the 15 precursors didn't decompose below 650 °C. Most of the processes that grew the metal burn the ligands of Ru, Rh or Ir, and none confirms the model's growth from a chloride, or of a silicide or an aluminide. The model also missed our pass mark on published processes for Co, Cu, Ni, Pt, W and four nitrides, with no silicide or aluminide among them. They were listed beforehand, but the model was then changed after runs on closely related cycles, and a few weren't calculated. In rev-vdW-DF2 it grew the metal in 13 of 15 that did (7 if every adsorbate crowds every other, and 4 in RPBE), though two of those were only a Cu precursor's own decomposition. The count stayed at 13 until more of nitrogen's steps were added, which made it 14, but that came after these results had been seen, so the gain is no test. It grew the metal in just 2 of 12 more that had been set aside as poorer tests. It grew a conducting nitride in 2 of 10 that did, and only from 450 °C. Of 28 that gave an oxide, another nitride or nothing, it wrongly grew the conductor in 11 (4 with that crowding), and nothing in 14. With O₂ or O₃ as the only co-reactant, all 12 processes of Co, Cu, Ni and W really gave oxides, but it gave the metal in 7. It was off by a mean 122 K (23% of the absolute temperature; +89 K with its sign) in 11 lowest reported temperatures of growth, most of all on the nitrides, against 79 K for guessing their median. In 11 temperatures of decomposition, many only bounds and none on Cu or Ni, it was off by 264 K (51%; +264 K), or 135 K (26%; +84 K) with graphite, against 66 K. Those figures count as 650 °C the 2 that didn't grow below that, and the 7 that didn't decompose (1 with graphite)."], "members": [{"member": "η₂-CuAl(001)", "note": "Perhaps lower in rev-vdW-DF2, r²SCAN+rVV10, optB88-vdW and RPBE. As the precursor lands, a ligand already lets go of much of its hold on the metal, so its binding includes that, and its first barriers aren't those of the whole molecule. Whether a search finds such a form is partly chance, and can make similar precursors' binding differ by over 2 eV. The precursor's carbon has no sink in the model's main runs, so any that stays shuts the face, and limits the growth by assumption. A lack of deposition by the precursor alone, or a window's upper end, is therefore no sign that it's stable. In the other limit, if its carbon can also become graphite with no barrier, which may be too easy, the precursor alone still stops up to 650 °C in rev-vdW-DF2. Other residues, or fragments that don't reach bare C, can still shut the face, so that is no sign of stability either. Near or below the simulated amounts of F* and O*, DFT's layers rebuild the face or react, so their saturation is unsure, and a real face may go on reacting.", "rev-vdW-DF2": 323.0, "r²SCAN+rVV10": 323.0, "optB88-vdW": 323.0, "RPBE": 323.0}, {"member": "θ-CuAl₂(001)", "note": "Perhaps lower in rev-vdW-DF2, r²SCAN+rVV10, optB88-vdW and RPBE. As the precursor lands, a ligand already lets go of much of its hold on the metal, so its binding includes that, and its first barriers aren't those of the whole molecule. Whether a search finds such a form is partly chance, and can make similar precursors' binding differ by over 2 eV. The precursor's carbon has no sink in the model's main runs, so any that stays shuts the face, and limits the growth by assumption. A lack of deposition by the precursor alone, or a window's upper end, is therefore no sign that it's stable. In the other limit, if its carbon can also become graphite with no barrier, which may be too easy, the precursor alone still stops up to 650 °C in rev-vdW-DF2. Other residues, or fragments that don't reach bare C, can still shut the face, so that is no sign of stability either. Near or below the simulated amounts of F* and O*, DFT's layers rebuild the face or react, so their saturation is unsure, and a real face may go on reacting.", "rev-vdW-DF2": 323.0, "r²SCAN+rVV10": 323.0, "optB88-vdW": 323.0, "RPBE": 323.0}, {"member": "θ-CuAl₂(101)", "note": "Perhaps lower in rev-vdW-DF2, r²SCAN+rVV10, optB88-vdW and RPBE. As the precursor lands, a ligand already lets go of much of its hold on the metal, so its binding includes that, and its first barriers aren't those of the whole molecule. Whether a search finds such a form is partly chance, and can make similar precursors' binding differ by over 2 eV. The precursor's carbon has no sink in the model's main runs, so any that stays shuts the face, and limits the growth by assumption. A lack of deposition by the precursor alone, or a window's upper end, is therefore no sign that it's stable. In the other limit, if its carbon can also become graphite with no barrier, which may be too easy, the precursor alone still stops up to 650 °C in rev-vdW-DF2. Other residues, or fragments that don't reach bare C, can still shut the face, so that is no sign of stability either. Near or below the simulated amounts of Cu*, F* and O*, DFT's layers rebuild the face or react, so their saturation is unsure, and a real face may go on reacting.", "rev-vdW-DF2": 323.0, "r²SCAN+rVV10": 323.0, "optB88-vdW": 323.0, "RPBE": 323.0}], "agreement": {"margin": 25.0, "all methods but RPBE": {"on_each_member's_sign": {"agree": 3, "disagree": 0}, "on_each_pair's_order": {"agree": 0, "disagree": 0, "too_close_to_tell": 3}}, "all methods": {"on_each_member's_sign": {"agree": 3, "disagree": 0}, "on_each_pair's_order": {"agree": 0, "disagree": 0, "too_close_to_tell": 3}}, "r²SCAN+rVV10 against rev-vdW-DF2": {"on_each_member's_sign": {"agree": 3, "disagree": 0}, "on_each_pair's_order": {"agree": 0, "disagree": 0, "too_close_to_tell": 3}, "mean_difference": 0.0, "mean_absolute_difference_as_percent_of_the_mean_size": 0.0, "mean_absolute_difference_in_changes_between_members_as_percent_of_their_mean_size": null}, "optB88-vdW against rev-vdW-DF2": {"on_each_member's_sign": {"agree": 3, "disagree": 0}, "on_each_pair's_order": {"agree": 0, "disagree": 0, "too_close_to_tell": 3}, "mean_difference": 0.0, "mean_absolute_difference_as_percent_of_the_mean_size": 0.0, "mean_absolute_difference_in_changes_between_members_as_percent_of_their_mean_size": null}, "RPBE against rev-vdW-DF2": {"on_each_member's_sign": {"agree": 3, "disagree": 0}, "on_each_pair's_order": {"agree": 0, "disagree": 0, "too_close_to_tell": 3}, "mean_difference": 0.0, "mean_absolute_difference_as_percent_of_the_mean_size": 0.0, "mean_absolute_difference_in_changes_between_members_as_percent_of_their_mean_size": null}}}, {"quantity": "the width of the film's window of self-limited growth up to 400 °C, in K (25 for each temperature in it)", "methods_and_checks": ["Our own mean-field simulations of thermal ALD on one face of the film, every 25 °C from 50 to 650 °C, with rate constants from plane-wave DFT: rev-vdW-DF2's structures and vibrations, and each functional's single points. Doses are 10 Pa of the precursor for 2 s and 100 Pa of each co-reactant for 10 s. optB88-vdW is close kin to rev-vdW-DF2, and RPBE has no dispersion, which can give a molecule a false barrier to landing. The model has only the film's own surface and buries free carbon only where a quantity says so, so it can miss the decomposition that ends a real window. It assumes that by-products never return, so that an uphill cycle can run, that a dose of Si or B limits itself, and that just one layer of a compound film can react in a cycle, and mixes freely. It also assumes that H and a co-reactant's own species don't crowd the precursor's, though in DFT's layers they do. Many windows rest on that, so a note gives rev-vdW-DF2's value with shared crowding where it differs. Each cycle has its own list of steps, whose choice can change a carbon-bearing precursor's growth hundreds of times, and decide whether there is any. A full layer can jam, since a step's products need their whole size in it, which can give a false lack of growth. Growth can be very sensitive to those sizes: making one residue 7% smaller cut one cycle's a hundredfold, and giving fragments that differ only in H their own sizes, in place of one, moved some onsets by over 200 K, in several functionals alike. Growth counts as the film's where it's near its composition, the precursor doesn't go on depositing with its residues, and no one foreign solid stays favoured, with over one atom a nm² of its foreign elements on the face, through all the doses (in unlimited growth, the precursor's) of the last cycle, or of most of the last ones where they swing. One usually is after some dose, so a real film may be impure. Growth doesn't count as self-limited where a longer dose of the precursor, or of a co-reactant with Al or Zn, was found to raise the deposit steeply, to several layers. All four functionals put every checked deposition from a halide, a carbonyl or RuO4 too far uphill, by about half of its enthalpy's mean size, so a lack of growth, or etching, may be false even where they agree. This model missed our pass mark against published processes (70% of each outcome right, and temperatures within 50 K, better than guessing their median and 75% in order). So did an earlier version, whose cases guided its changes. It ran at its own doses, on flat faces, and is fitted to no case, but wasn't built blind to any. Growth counted, self-limited or not, at any temperature that the paper tried, unless one foreign solid stayed favoured. The figures are rev-vdW-DF2's. Its new cases are too few for a pass. Of 6 processes that grew the metal, it grew it in 3, but all of those are just old cases with one more dose. In 6 that grew an oxide or a nitride, it grew no metal, but nothing else either. For 7 precursors, its temperatures of decomposition were a mean 219 K from the published ones (42% of the absolute temperature; +162 K with its sign), or 120 K (23%; +40 K) if their carbon can become graphite, against 85 K for guessing their median. Many of the published ones are only upper bounds, and one is disputed. On the old cases, which are no test of the changes, it grew the metal in 19 of the 24 that did (RPBE in 4, and rev-vdW-DF2 in 2 if every adsorbate crowds every other), and wrongly in 3 of the 11 that didn't. It was off by 78 K (16%; +58 K) in 18 lowest reported temperatures of growth, against 47 K for guessing, and by 267 K (50%; +255 K) in 8 of decomposition, or 126 K (24%; +37 K) with graphite, against 86 K. Temperatures outside 50 to 650 °C count as those ends, and without graphite 9 of the 15 precursors didn't decompose below 650 °C. Most of the processes that grew the metal burn the ligands of Ru, Rh or Ir, and none confirms the model's growth from a chloride, or of a silicide or an aluminide. The model also missed our pass mark on published processes for Co, Cu, Ni, Pt, W and four nitrides, with no silicide or aluminide among them. They were listed beforehand, but the model was then changed after runs on closely related cycles, and a few weren't calculated. In rev-vdW-DF2 it grew the metal in 13 of 15 that did (7 if every adsorbate crowds every other, and 4 in RPBE), though two of those were only a Cu precursor's own decomposition. The count stayed at 13 until more of nitrogen's steps were added, which made it 14, but that came after these results had been seen, so the gain is no test. It grew the metal in just 2 of 12 more that had been set aside as poorer tests. It grew a conducting nitride in 2 of 10 that did, and only from 450 °C. Of 28 that gave an oxide, another nitride or nothing, it wrongly grew the conductor in 11 (4 with that crowding), and nothing in 14. With O₂ or O₃ as the only co-reactant, all 12 processes of Co, Cu, Ni and W really gave oxides, but it gave the metal in 7. It was off by a mean 122 K (23% of the absolute temperature; +89 K with its sign) in 11 lowest reported temperatures of growth, most of all on the nitrides, against 79 K for guessing their median. In 11 temperatures of decomposition, many only bounds and none on Cu or Ni, it was off by 264 K (51%; +264 K), or 135 K (26%; +84 K) with graphite, against 66 K. Those figures count as 650 °C the 2 that didn't grow below that, and the 7 that didn't decompose (1 with graphite)."], "members": [{"member": "η₂-CuAl(001)", "note": "As the precursor lands, a ligand already lets go of much of its hold on the metal, so its binding includes that, and its first barriers aren't those of the whole molecule. Whether a search finds such a form is partly chance, and can make similar precursors' binding differ by over 2 eV. The precursor's carbon has no sink in the model's main runs, so any that stays shuts the face, and limits the growth by assumption. A lack of deposition by the precursor alone, or a window's upper end, is therefore no sign that it's stable. In the other limit, if its carbon can also become graphite with no barrier, which may be too easy, the precursor alone still stops up to 650 °C in rev-vdW-DF2. Other residues, or fragments that don't reach bare C, can still shut the face, so that is no sign of stability either. Near or below the simulated amounts of F* and O*, DFT's layers rebuild the face or react, so their saturation is unsure, and a real face may go on reacting.", "rev-vdW-DF2": 0.0, "r²SCAN+rVV10": 0.0, "optB88-vdW": 0.0, "RPBE": 0.0}, {"member": "θ-CuAl₂(001)", "note": "As the precursor lands, a ligand already lets go of much of its hold on the metal, so its binding includes that, and its first barriers aren't those of the whole molecule. Whether a search finds such a form is partly chance, and can make similar precursors' binding differ by over 2 eV. The precursor's carbon has no sink in the model's main runs, so any that stays shuts the face, and limits the growth by assumption. A lack of deposition by the precursor alone, or a window's upper end, is therefore no sign that it's stable. In the other limit, if its carbon can also become graphite with no barrier, which may be too easy, the precursor alone still stops up to 650 °C in rev-vdW-DF2. Other residues, or fragments that don't reach bare C, can still shut the face, so that is no sign of stability either. At 275 to 325 °C in r²SCAN+rVV10; 325 °C in optB88-vdW the cycles don't settle, but swing, and their mean is given. Such swings need the model's uniform layer, and may not be real. Near or below the simulated amounts of F* and O*, DFT's layers rebuild the face or react, so their saturation is unsure, and a real face may go on reacting.", "rev-vdW-DF2": 0.0, "r²SCAN+rVV10": 0.0, "optB88-vdW": 0.0, "RPBE": 0.0}, {"member": "θ-CuAl₂(101)", "note": "As the precursor lands, a ligand already lets go of much of its hold on the metal, so its binding includes that, and its first barriers aren't those of the whole molecule. Whether a search finds such a form is partly chance, and can make similar precursors' binding differ by over 2 eV. The precursor's carbon has no sink in the model's main runs, so any that stays shuts the face, and limits the growth by assumption. A lack of deposition by the precursor alone, or a window's upper end, is therefore no sign that it's stable. In the other limit, if its carbon can also become graphite with no barrier, which may be too easy, the precursor alone still stops up to 650 °C in rev-vdW-DF2. Other residues, or fragments that don't reach bare C, can still shut the face, so that is no sign of stability either. No calculated solid limits how fast AlHCl2 can leave, so that volatility is assumed. Near or below the simulated amounts of Cu*, F* and O*, DFT's layers rebuild the face or react, so their saturation is unsure, and a real face may go on reacting.", "rev-vdW-DF2": 0.0, "r²SCAN+rVV10": 0.0, "optB88-vdW": 0.0, "RPBE": 0.0}], "agreement": {"margin": 25.0, "all methods but RPBE": {"on_each_member's_sign": {"agree": 0, "disagree": 0, "too_close_to_tell": 3}, "on_each_pair's_order": {"agree": 0, "disagree": 0, "too_close_to_tell": 3}}, "all methods": {"on_each_member's_sign": {"agree": 0, "disagree": 0, "too_close_to_tell": 3}, "on_each_pair's_order": {"agree": 0, "disagree": 0, "too_close_to_tell": 3}}, "r²SCAN+rVV10 against rev-vdW-DF2": {"on_each_member's_sign": {"agree": 0, "disagree": 0, "too_close_to_tell": 3}, "on_each_pair's_order": {"agree": 0, "disagree": 0, "too_close_to_tell": 3}, "mean_difference": 0.0, "mean_absolute_difference_as_percent_of_the_mean_size": null, "mean_absolute_difference_in_changes_between_members_as_percent_of_their_mean_size": null}, "optB88-vdW against rev-vdW-DF2": {"on_each_member's_sign": {"agree": 0, "disagree": 0, "too_close_to_tell": 3}, "on_each_pair's_order": {"agree": 0, "disagree": 0, "too_close_to_tell": 3}, "mean_difference": 0.0, "mean_absolute_difference_as_percent_of_the_mean_size": null, "mean_absolute_difference_in_changes_between_members_as_percent_of_their_mean_size": null}, "RPBE against rev-vdW-DF2": {"on_each_member's_sign": {"agree": 0, "disagree": 0, "too_close_to_tell": 3}, "on_each_pair's_order": {"agree": 0, "disagree": 0, "too_close_to_tell": 3}, "mean_difference": 0.0, "mean_absolute_difference_as_percent_of_the_mean_size": null, "mean_absolute_difference_in_changes_between_members_as_percent_of_their_mean_size": null}}}]}